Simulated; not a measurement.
{"formula": "GdAt2Cl", "space_group": "C2/m", "property": "magnetic ordering temperature, exchange couplings and magnons", "method": {"name": "r²SCAN+rVV10 fit to collinear orders' energies, with a classical Monte Carlo", "program": "The DFT code and UppASD 6.0.2", "known_error": "Our tests had too few crystals with such spins to give its error."}, "notes": ["The couplings are from the energies of collinear orders, with the relaxed crystal held. 14 runs were made, in cells of up to 16 atoms. The k-meshes have 18 to 27 points.", "The Curie–Weiss temperature is much rougher than an ordering temperature, and can have the wrong sign where couplings compete.", "A coupling's neighbours are the number of such pairs that an atom of its first site has, on average.", "With the same couplings, quantum spins S would have mean-field and Curie–Weiss temperatures (S + 1)/S times as large as these classical ones.", "The model leaves out the spins' dipolar energy, which matters where they order at a few kelvin.", "The values leave out spin–orbit coupling.", "The remaining notes are on the crystal's structure and ground state.", "Nearly all the compounds of At from which the hull is built are copies of like elements' compounds, so a missing competing phase is likelier than usual.", "Spin–orbit coupling, left out unless a result names it, is strong in At. In our r²SCAN tests it raised four astatides' formation energies by 0.2 eV per At atom, lowered KAtF₄'s by as much, and narrowed the astatides' gaps by up to 0.9 eV.", "The gap in r²SCAN+rVV10 is typically 20 to 30% too narrow, by our tests.", "With spin–orbit coupling a gap in r²SCAN+rVV10 is usually too narrow, so it needn't be nearer the real one than the gap without.", "r²SCAN+rVV10 can choose the wrong magnetic order, or give one to a crystal that really has none."], "caution": "Some of these results are doubtful; see the notes after them.", "values": {"neel_temperature_K": 1.4, "mean_field_temperature_K": 5.0, "curie_weiss_temperature_K": -5.6, "model_keeps_the_order": true, "magnon_bandwidth_meV": 0.34, "fastest_magnon_speed_km_per_s": 0.16, "mean_spins_with_what_they_induce_μB": {"Gd": 7.0}, "chief_couplings": [{"pair": "Gd–Gd", "distance_Å": 4.04, "neighbours": 1, "spins": "opposed", "J_meV": -0.75}, {"pair": "Gd–Gd", "distance_Å": 4.46, "neighbours": 2, "spins": "opposed", "J_meV": -0.31}, {"pair": "Gd–Gd", "distance_Å": 7.39, "neighbours": 4, "spins": "parallel", "J_meV": -0.02}]}, "structure": {"cell": {"a": 7.669, "b": 12.645, "c": 7.481, "beta": 108.51}, "sites": [["Gd", "4g", 0, 0.1597, 0], ["At", "8j", 0.2509, 0.1664, 0.7406], ["Cl", "4i", 0.1895, 0, 0.209]], "relaxed_in": "r²SCAN+rVV10", "starting_structure": "a guess, made by putting other elements into another crystal's structure, with its cell estimated from like compounds, by learned potentials and a fit to DFT's volumes"}, "ground_state": {"method": "r²SCAN+rVV10", "program": "dft", "energy_above_hull_meV_per_atom": 45, "magnetic_order": "antiferromagnetic"}, "notes_on_the_results": {"notes": ["They are fitted to E = −Σ J e·e over pairs of unit vectors, so a positive J favours parallel spins. There are 6 couplings, out to 7.7 Å, which take in those of longer bonds. Of the couplings, 3 are too small to tell from none, and taken as none. The fit misses the energies by 0.04 meV per spin, where those energies span 1.4 meV per spin. So large a misfit could hide weak couplings that matter, so the results are rough.", "All of one atom's couplings add up to: Gd +1.29 meV. In such a sum each counts as positive where it favours this order. In the model, parallel spins lie 1.4 meV per spin above this order, with the structure held.", "In the model this order is stable against every small turn, so no spiral, canting or other order lies lower.", "In one direction its order has next to no stiffness, since its layers or chains are hardly coupled or since couplings cancel, and a lone layer or chain of such spins never quite orders. So the Monte Carlo's figure is only an estimate: the temperature at which the order spreads across the finite sample that was simulated, or across one of its layers. Whether and where the real crystal orders would depend on its anisotropy and on quantum fluctuations, which are left out.", "The magnons are from linear spin-wave theory without anisotropy. The long waves' speed in the slowest direction couldn't be settled."]}, "run_times": {"this_property": ["r²SCAN+rVV10 single point, 2 runs (8 atoms, 3×3×3 k-mesh, spin-polarised): 1.8 to 2.2 min each on 4 vCPUs (Intel Xeon).", "r²SCAN+rVV10 single point, 12 runs (16 atoms, spin-polarised): from 51 s to 2.7 min (both of those: 18 k-points) on 16 vCPUs (Intel Xeon), summing to 17 min.", "UppASD, classical Heisenberg Monte Carlo temperature scan with the model's ground state and spin waves (2 spins and 7 couplings per cell, supercells of some thousands of spins): 32 s on 16 vCPUs (Intel Xeon).", "Together these used 5.0 vCPU-hours."]}}